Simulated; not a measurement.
{"film": "amorphous In–Ga–Zn oxide (In:Ga:Zn = 1:3:6)", "defect": "an added H₂ molecule", "series": "H₂ molecules in amorphous In–Ga–Zn oxide (In:Ga:Zn = 1:3:6), from site to site", "method": "Plane-wave PAW DFT in our DFT code, at the one k-point (¼, ¼, ¼) and at the film's own fixed lattice. r²SCAN found the structures, with the middle of a smooth cutoff at 330 eV in the searches and then at 540 eV. HSE06, DD-PBE0 and HISS are single points at those structures, at 510 eV. DD-PBE0 has 1/ε∞ = 0.288 of exact exchange, by the film's calculated ε∞, and HISS is a double range-separated hybrid. An even number of electrons was relaxed without spin, and then tested for a lower magnetic state in r²SCAN, but in the hybrids only at saddles with a narrow gap. \"HSE06, relaxed\" is no single point, but has each structure converged again in HSE06. At each charge DFT relaxed starting structures about the site, and for a full shell that stayed there a learned potential proposed more. The lowest form at the site was taken, which needn't be the lowest in the cell. Where hops were searched, it then settled, step by step, into any lower minimum that it reaches with its electrons kept, either over less than 0.2 eV or, if that minimum is no hop away, by a way no higher than its lowest hop. Values are for the settled form unless they say otherwise. Only intact H₂ was searched, and a split pair may lie lower. Its turning is treated as a harmonic vibration, which is crude in a wide void. A hop moves an O or H by over 1.5 Å to another site, or changes what an H is bonded to. It keeps any trapped electrons at every minimum and saddle on its way, and in r²SCAN has a barrier back of at least 0.15 eV. Its barrier is r²SCAN's highest saddle over the start, with no zero-point energy or correction for images. Where it has several, those within 0.1 eV of that one were tested too, and some lower ones, as where its prefactor is large. Its rate adds the waiting time over any of them that lengthens the wait by a quarter or more in some method. An untested one may still be the slowest. A rate is along that one way, and counts no time in any minimum but the start. A hop's end may fall further. A single hop may be undone, so these aren't the activation energies of diffusion. Climbing-image nudged elastic bands (NEBs) ran towards the likeliest neighbouring minima. A saddle was sought at each hump, and any that converged was relaxed down both sides, until saddles, or NEBs with no hump, joined the two ends, or a few rounds had run. The lowest hops found are given, with each sort of end in turn. Rates are from harmonic transition-state theory with quantum modes and no thermal expansion, times Skodje and Truhlar's tunnelling factor for a parabolic barrier. A prefactor is one saddle's rate divided by exp(−barrier/kT), so it includes the zero-point energy, which the barrier leaves out. Every method's rate has r²SCAN's prefactor, in which any other mode within 15 cm⁻¹ of zero counts as 15. The modes are the whole cell's, at the lower cutoff. Structures and charges are r²SCAN's. In, Ga and Zn count as bonded to O within 2.65, 2.35 and 2.5 Å, and to H within 2.45, 2.2 and 2.25. A bond to O is broken or made if it passes that by 0.15 Å on both sides. Coordinates are in Å from the O, the vacant site, the H or the middle of two H.", "film's_making": "The film is modelled by 8 cubic, periodic and stoichiometric cells of 154 atoms, with no surface and no hydrogen of their own. A learned potential cooled each from a melt, at 10 K/ps from 1,900 to 700 K, at no pressure. r²SCAN relaxed the cells to zero pressure, though a cube keeps a shear stress of about 1 GPa, and aged them: it put a vacancy (neutral, and +2) or a proton at each O, or a hydride beside each metal atom, relaxed, undid that and relaxed again, and kept any form that was over 0.04 eV lower with no O–O or metal–metal bond. A wider search can still find lower ones. A sputtered or ALD film isn't made so, and its structure may differ.", "known_errors": "At 34 sites r²SCAN's search was repeated with twice the effort and another seed. Of their 50 lowest barriers, 37 stayed within 0.05 eV. The rest moved by a median of 24%, and three several-fold, mostly as the defect began in another form. At the full cutoff and with opposite finite differences, 12 hops' r²SCAN prefactors moved by 0.08 of a decade (root mean square; 20%), but the harmonic approximation itself wasn't tested. Converged again in cells eight times as large, in r²SCAN at the lower cutoff, 61 barriers moved by 0.10 eV (root mean square; 12% of their mean), and most where the defect rearranges the film widely. Nine more had saddles whose filled level lay over r²SCAN's conduction edge or within 0.3 eV of it, and at least four of those ionised. Even with their electrons kept at the defect, the nine fell by 25% on average (17% in HSE06 at those structures), and two by over 75%. At the same structures, 31 r²SCAN barriers differed in VASP by 0.05 eV (root mean square; 6%). Against the RPA at the same structures, 36 barriers of defects with H were on average 12% lower in r²SCAN, and 7 to 8% in HSE06 and DD-PBE0, while HISS's scattered by 12%. For 24 of bare vacancies, the root mean square difference was 5% in HSE06 and DD-PBE0, 10% in r²SCAN and 14% in HISS.", "lab_check": "We found no measured barrier or rate that is known to be this defect's, so these values are unchecked. Models of films' anneals and transistors' drift that were built on like calculations have missed their tests against measurements.", "cell": {"atoms": "In7 Ga21 Zn42 O84", "side_Å": 12.53, "film's_density_g/cm³": 5.44}, "site": "cell 1, site 87, an O that was chosen beside its cell's widest void", "charges": [{"charge": "0", "start": {"hydrogen_is": "H₂", "hydrogen": [{"nearest_O_Å": 2.328, "other_H_Å": 0.753, "Bader_charge_e": -0.06}, {"nearest_O_Å": 2.303, "other_H_Å": 0.753, "Bader_charge_e": 0.04}]}, "search": "33 relaxations at neighbouring places, 26 NEBs and 33 saddles", "hops": [{"hop": "from H₂ to one H on metal and a hydroxyl", "saddles_on_the_way": 1, "H_moves_Å": [2.52, 1.21], "film's_change": {"furthest_move": "Ga by 0.92 Å", "move_over_0.5_Å": "1 Ga, 1 Zn and 5 O", "bonds_broken": "1 Ga–O and 2 Zn–O", "bonds_made": "2 Ga–O and 1 Zn–O"}, "saddle": {"its_unstable_mode_moves_most": "H", "hydrogen": [{"nearest_O_Å": 1.284, "next_O_Å": 2.79, "between_those_O_Å": 3.18, "nearest_O's_metals": "Ga at 1.92 Å (4 O), Zn at 2.03 Å (4 O), In at 2.26 Å (5 O)", "other_H_Å": 0.954, "Bader_charge_e": 0.37}, {"nearest_O_Å": 2.235, "its_metals": "Ga at 1.95 Å (4 O)", "other_H_Å": 0.954, "Bader_charge_e": -0.42}], "atoms_within_3.5_Å_of_the_moving_H_xyz": "H 0.00 0.00 0.00; H 0.64 -0.71 0.00; O -0.85 0.95 -0.15; Zn 0.45 2.20 0.78; In -2.14 -0.65 -1.09; O 1.25 1.12 2.23; Ga 2.20 -1.76 0.52; Ga 0.36 -0.49 2.83; O 1.61 2.30 -0.77; Ga -2.44 1.63 0.68; O -1.53 -2.58 -0.81; O -1.37 -1.07 2.62; Ga 2.65 0.98 -1.43; O 3.16 -0.22 0.02; O 1.72 -1.60 2.31; O -3.25 -0.04 0.59; O -1.67 -0.07 -3.04; O 1.39 -3.19 -0.27", "imaginary_wavenumber_cm⁻¹": 665}, "end": {"hydrogen_is": "one H on metal and a hydroxyl", "hydrogen": [{"nearest_O_Å": 0.98, "next_O_Å": 2.07, "between_those_O_Å": 3.04, "nearest_O's_metals": "Ga at 2.00 Å (5 O), Zn at 2.02 Å (4 O), In at 2.36 Å (5 O)", "other_H_Å": 2.267, "Bader_charge_e": 0.58}, {"nearest_O_Å": 2.323, "its_metals": "Ga at 1.55 Å (3 O)", "other_H_Å": 2.267, "Bader_charge_e": -0.4}]}, "end_over_the_start_eV": {"r²SCAN": -0.2, "HSE06": -0.22, "DD-PBE0": -0.2, "HISS": -0.12, "HSE06, relaxed": -0.23}, "barrier_eV": {"r²SCAN": 0.52, "HSE06": 0.54, "DD-PBE0": 0.56, "HISS": 0.63, "HSE06, relaxed": 0.54}, "barrier's_range_across_methods": {"eV": 0.11, "percent_of_their_mean": 19}, "zero-point_change_eV": -0.06, "rates": {"100 °C": {"prefactor_THz": 12.0, "log10_of_the_rate_per_second": {"r²SCAN": 6.1, "HSE06": 5.8, "DD-PBE0": 5.5, "HISS": 4.6, "HSE06, relaxed": 5.8}, "range_in_decades": 1.5, "H's_rate_over_D's": 2.9}, "250 °C": {"prefactor_THz": 5.2, "log10_of_the_rate_per_second": {"r²SCAN": 7.7, "HSE06": 7.5, "DD-PBE0": 7.3, "HISS": 6.7, "HSE06, relaxed": 7.5}, "range_in_decades": 1.0, "H's_rate_over_D's": 2.4}, "400 °C": {"prefactor_THz": 3.2, "log10_of_the_rate_per_second": {"r²SCAN": 8.6, "HSE06": 8.5, "DD-PBE0": 8.3, "HISS": 7.8, "HSE06, relaxed": 8.5}, "range_in_decades": 0.8, "H's_rate_over_D's": 2.1}}}, {"hop": "H₂ moves to another place", "saddles_on_the_way": 1, "H_moves_Å": [3.88, 4.6], "film's_change": {"furthest_move": "O by 0.19 Å"}, "saddle": {"its_unstable_mode_moves_most": "H", "hydrogen": [{"nearest_O_Å": 2.004, "other_H_Å": 0.746, "Bader_charge_e": -0.03}, {"nearest_O_Å": 2.094, "other_H_Å": 0.746, "Bader_charge_e": 0.0}], "atoms_within_3.5_Å_of_the_moving_H_xyz": "H 0.00 0.00 0.00; H -0.54 0.47 0.21; O 1.51 -0.91 -1.12; O -1.46 -0.34 -1.88; O 1.89 0.64 1.43; Ga 2.56 0.33 -0.29; O -1.28 1.19 1.93; Ga 0.22 -0.97 -2.45; Zn -1.86 -0.81 1.71; Ga 0.48 1.70 2.01; In -1.96 1.65 -1.91; Zn 2.19 -2.42 -0.01; O -0.62 -1.40 3.03; O -2.71 -2.12 0.46", "imaginary_wavenumber_cm⁻¹": 324}, "end": {"hydrogen_is": "H₂", "hydrogen": [{"nearest_O_Å": 2.345, "other_H_Å": 0.752, "Bader_charge_e": 0.01}, {"nearest_O_Å": 2.336, "its_metals": "Zn at 2.19 Å (4 O)", "other_H_Å": 0.752, "Bader_charge_e": -0.03}]}, "end_over_the_start_eV": {"r²SCAN": 0.16, "HSE06": 0.17, "DD-PBE0": 0.16, "HISS": 0.15, "HSE06, relaxed": 0.16}, "barrier_eV": {"r²SCAN": 0.6, "HSE06": 0.57, "DD-PBE0": 0.56, "HISS": 0.56, "HSE06, relaxed": 0.57}, "barrier's_range_across_methods": {"eV": 0.04, "percent_of_their_mean": 7}, "zero-point_change_eV": 0.01, "rates": {"100 °C": {"prefactor_THz": 5.5, "log10_of_the_rate_per_second": {"r²SCAN": 4.6, "HSE06": 5.1, "DD-PBE0": 5.1, "HISS": 5.2, "HSE06, relaxed": 5.1}, "range_in_decades": 0.6, "H's_rate_over_D's": 1.3}, "250 °C": {"prefactor_THz": 6.1, "log10_of_the_rate_per_second": {"r²SCAN": 7.0, "HSE06": 7.3, "DD-PBE0": 7.4, "HISS": 7.4, "HSE06, relaxed": 7.3}, "range_in_decades": 0.4, "H's_rate_over_D's": 1.4}, "400 °C": {"prefactor_THz": 6.3, "log10_of_the_rate_per_second": {"r²SCAN": 8.3, "HSE06": 8.5, "DD-PBE0": 8.6, "HISS": 8.6, "HSE06, relaxed": 8.5}, "range_in_decades": 0.3, "H's_rate_over_D's": 1.4}}}, {"hop": "from H₂ to one H on metal and a hydroxyl", "saddles_on_the_way": 1, "H_moves_Å": [0.82, 1.48], "film's_change": {"furthest_move": "In by 0.74 Å", "move_over_0.5_Å": "1 In", "bonds_broken": "1 In–O and 1 Zn–O"}, "saddle": {"its_unstable_mode_moves_most": "H", "hydrogen": [{"nearest_O_Å": 2.228, "its_metals": "In at 2.21 Å (4 O)", "other_H_Å": 1.038, "Bader_charge_e": -0.45}, {"nearest_O_Å": 1.234, "next_O_Å": 2.33, "between_those_O_Å": 2.83, "nearest_O's_metals": "Ga at 1.88 Å (4 O), Zn at 2.00 Å (4 O), Zn at 2.03 Å (4 O)", "other_H_Å": 1.038, "Bader_charge_e": 0.42}], "atoms_within_3.5_Å_of_the_moving_H_xyz": "H 0.00 0.00 0.00; H -0.26 0.55 0.84; O -0.03 -0.94 -0.80; Ga -0.65 -1.97 0.64; O 1.86 1.17 -0.77; Zn -1.56 -0.26 -1.93; O 0.69 -1.94 1.88; In -2.43 0.73 1.18; O -2.44 1.17 -0.90; Zn 1.56 -1.53 -1.86; O -2.25 -1.35 1.35; Ga 1.90 2.20 0.66; Ga 1.71 -0.64 2.64; O 2.39 1.00 2.12", "imaginary_wavenumber_cm⁻¹": 1095}, "end": {"hydrogen_is": "one H on metal and a hydroxyl", "hydrogen": [{"nearest_O_Å": 2.665, "its_metals": "In at 1.86 Å (4 O)", "other_H_Å": 2.726, "Bader_charge_e": -0.48}, {"nearest_O_Å": 1.022, "next_O_Å": 1.58, "between_those_O_Å": 2.57, "nearest_O's_metals": "Ga at 1.93 Å (4 O), Zn at 2.03 Å (4 O), Zn at 2.10 Å (4 O)", "other_H_Å": 2.726, "Bader_charge_e": 0.65}]}, "end_over_the_start_eV": {"r²SCAN": -0.16, "HSE06": -0.25, "DD-PBE0": -0.25, "HISS": -0.22, "HSE06, relaxed": -0.25}, "barrier_eV": {"r²SCAN": 0.71, "HSE06": 0.72, "DD-PBE0": 0.74, "HISS": 0.85, "HSE06, relaxed": 0.72}, "barrier's_range_across_methods": {"eV": 0.14, "percent_of_their_mean": 19}, "zero-point_change_eV": -0.08, "rates": {"100 °C": {"prefactor_THz": 180.0, "log10_of_the_rate_per_second": {"r²SCAN": 4.7, "HSE06": 4.6, "DD-PBE0": 4.2, "HISS": 2.8, "HSE06, relaxed": 4.6}, "range_in_decades": 1.9, "H's_rate_over_D's": 4.6}, "250 °C": {"prefactor_THz": 50.0, "log10_of_the_rate_per_second": {"r²SCAN": 6.9, "HSE06": 6.8, "DD-PBE0": 6.6, "HISS": 5.5, "HSE06, relaxed": 6.8}, "range_in_decades": 1.4, "H's_rate_over_D's": 3.1}, "400 °C": {"prefactor_THz": 27.0, "log10_of_the_rate_per_second": {"r²SCAN": 8.1, "HSE06": 8.1, "DD-PBE0": 7.9, "HISS": 7.1, "HSE06, relaxed": 8.1}, "range_in_decades": 1.1, "H's_rate_over_D's": 2.5}}}]}], "note_on_the_runs": "A run of rough relaxations has up to four, with the time of all and the steps of the longest.", "run_times": ["rough r²SCAN relaxations of a search, in our DFT code, 9 runs (156 atoms): 106 to 426 s each on 8 vCPUs (AMD EPYC).", "rough r²SCAN bands, with their saddles and descents, in our DFT code, 26 runs (156 atoms): 113 to 1,931 s each on 8 vCPUs (AMD EPYC, Intel Xeon).", "r²SCAN saddle search and single point, in our DFT code, 3 runs (156 atoms): 166 to 171 s each on 8 vCPUs (AMD EPYC).", "single points in HSE06, DD-PBE0, HISS, with the search for lower states, in our DFT code, 6 runs (156 atoms): 34 to 40 s each on one H200.", "HSE06 saddle search and single point, in our DFT code, 3 runs (156 atoms): 22 to 25 s each on one H200.", "r²SCAN relaxation and single point, in our DFT code, 3 runs (156 atoms): 159 to 223 s each on 8 vCPUs (AMD EPYC, Intel Xeon).", "HSE06 relaxation and single point, in our DFT code, 3 runs (156 atoms): 18 to 23 s each on one H200.", "the whole cell's rough r²SCAN force constants, by finite differences, in our DFT code, 4 runs (156 atoms): 136 to 194 s each on one H200."]}